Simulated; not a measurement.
{"formula": "Ba4HfS6", "space_group": "R-3c", "property": "band gap", "method": {"name": "HSE06, without phonons or spin–orbit coupling, but for the values that name the coupling", "program": "dft", "known_error": "In our tests on 150 semiconductors to which it gave 1 to 4 eV, HSE06 missed the measured gap by 0.3 eV on average, and was up to about 1 eV too narrow in ionic ones."}, "notes": ["HSE06's band edges were sought on its k-mesh, at points where the ground state's bands lie at or near their edges, and where its own levels pointed to a narrower gap. So a place that symmetry doesn't fix is usually taken from those bands, and is only rough.", "The change that spin–orbit coupling makes to the gap is from HSE06 made self-consistent with it.", "In our tests on 16 gaps under 4 eV, HSE06 with the coupling was 0.2 eV narrower than measured on average, and it can be 1 eV narrower in an ionic crystal.", "Coordinates of k are in the reciprocal axes of the conventional cell."], "values": {"band_gap_eV": 3.01, "gap_type": "indirect", "valence_top_at": "Γ", "conduction_bottom_at": "zone-boundary point k = (0, 0.5, 1)", "least_direct_gap_eV": 3.09, "least_direct_gap_at": "near k = (0.26, 0.26, 0)", "band_gap_with_spin_orbit_eV": 2.94, "least_direct_gap_with_spin_orbit_eV": 3.08}, "structure": {"cell": {"a": 11.99, "c": 14.952}, "sites": [["Ba", "6a", 0, 0, 0.25], ["Ba", "18e", 0.3721, 0, 0.25], ["Hf", "6b", 0, 0, 0], ["S", "36f", 0.0264, 0.1868, 0.4003]], "relaxed_in": "r²SCAN+rVV10", "starting_structure": "a guess, made by putting other elements into another crystal's structure, and relaxing or resizing it with learned potentials"}, "ground_state": {"method": "r²SCAN+rVV10", "program": "dft", "energy_above_hull_meV_per_atom": 0, "band_gap_eV": 2.41, "band_gap_with_spin_orbit_eV": 2.34, "magnetic_order": "none"}, "run_times": {"this_property": ["HSE06 single point with band energies, 2 runs (22 atoms): 25 s (2×2×2 k-mesh, bands at 1 k-point) and 48 s (3×3×3 k-mesh, bands at 4 k-points) on 16 vCPUs (AMD EPYC).", "HSE06+SOC single point with band energies (22 atoms, 2×2×2 k-mesh, bands at 1 k-point): 1.7 min on 32 vCPUs (AMD EPYC).", "Together these used 74 vCPU-minutes."]}}